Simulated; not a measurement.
{"material": "amorphous As₃₈Si₁₁Se₅₁", "family": "chalcogenide glasses", "design": {"Ge": 0, "As": 38, "Sb": 0, "Si": 11, "Ga": 0, "chalcogens": {"Se": 100}}, "nominal_atomic_percent": {"As": 38, "Si": 11, "Se": 51.0}, "method": "One small cell of this glass, which a learned potential quenched from the melt. r²SCAN-D3 in the DFT code relaxed the atoms without spin, in a cell whose volume the potential had set, and HSE06 was run on the result. A gap lies between a cell's highest filled and lowest empty levels at Γ. The gap without tail states leaves about four orbitals per hundred atoms out of each band. The formation energy is from the elements' crystals, with no correction. The quench is many orders of magnitude faster than any real melt's, and the glass has no hydrogen or pores, so a deposited film may be denser or lighter. This composition may crystallise or unmix when it is really melted. In tests r²SCAN-D3 lowered the potential's resting cells by 20 to 75 meV/atom, so the potential's structures are approximate.", "check_against_measurements": "None of these values has been checked against measurements.", "atoms_in_the_cell": {"As": 30, "Se": 41, "Si": 9}, "shows_crystalline_order": false, "formation_energy_ev_per_atom": -0.117, "r2scan_gap_ev": 0.882, "r2scan_gap_without_tail_states_ev": 1.582, "hse06_gap_ev": 1.212, "hse06_gap_without_tail_states_ev": 2.027, "relaxation": {"converged": true, "steps": 18, "energy_change_ev": -2.004, "largest_force_left_ev_per_angstrom": 0.035}, "structure_from_the_learned_potential": {"cubic_cell_side_angstrom": 13.51, "positions_angstrom": {"As": [[5.107, 5.604, 11.611], [7.938, 10.867, 4.442], [2.269, 6.807, 10.11], [13.142, 9.437, 4.52], [7.046, 8.628, 5.402], [5.669, 10.083, 6.842], [9.885, 10.46, 5.908], [3.233, 2.95, 10.23], [2.299, 11.308, 4.607], [1.273, 1.249, 8.229], [10.714, 9.03, 4.031], [3.523, 2.799, 6.476], [4.269, 6.541, 5.061], [13.262, 12.907, 9.057], [7.065, 10.063, 8.906], [1.781, 13.398, 1.823], [1.39, 11.071, 8.546], [9.0, 8.381, 6.905], [3.254, 7.728, 3.095], [9.723, 12.844, 3.666], [13.32, 7.285, 10.398], [5.395, 8.108, 11.599], [10.216, 11.963, 12.416], [2.509, 4.724, 5.185], [0.262, 1.535, 3.313], [4.23, 9.821, 4.037], [5.142, 7.229, 1.548], [3.669, 13.033, 3.401], [8.09, 2.386, 2.736], [2.017, 12.362, 12.184]], "Se": [[4.82, 11.281, 2.21], [12.897, 5.09, 1.922], [11.467, 2.262, 7.893], [5.953, 2.522, 1.591], [5.557, 11.764, 9.802], [13.054, 9.885, 7.056], [11.118, 3.737, 4.63], [2.785, 0.832, 13.372], [2.753, 12.106, 6.84], [10.072, 7.16, 0.237], [8.395, 0.151, 1.868], [9.013, 13.039, 9.132], [5.995, 7.915, 9.275], [3.272, 0.661, 9.443], [6.527, 12.126, 5.912], [4.04, 5.535, 0.276], [2.57, 7.745, 7.864], [7.808, 3.125, 8.571], [1.203, 11.319, 0.72], [9.349, 3.817, 1.214], [3.049, 8.692, 11.389], [10.681, 10.912, 1.073], [6.091, 5.689, 3.499], [10.197, 7.051, 5.285], [0.366, 7.184, 4.888], [9.052, 0.72, 5.549], [13.361, 13.177, 11.421], [9.9, 2.426, 11.268], [4.248, 4.134, 8.337], [2.849, 3.82, 2.994], [12.646, 6.289, 8.296], [0.88, 3.1, 9.71], [12.047, 1.427, 1.647], [12.753, 0.188, 5.047], [7.829, 11.673, 12.503], [5.639, 2.499, 5.299], [13.348, 8.38, 0.25], [12.783, 5.293, 11.717], [10.834, 9.935, 11.225], [7.432, 5.019, 12.039], [6.288, 1.396, 11.525]], "Si": [[11.111, 1.683, 5.677], [11.297, 3.475, 2.336], [7.299, 12.981, 10.702], [11.221, 9.091, 13.313], [7.734, 3.055, 10.865], [0.428, 7.717, 7.107], [9.567, 1.769, 9.115], [12.228, 6.378, 0.138], [5.076, 3.587, 3.371]]}}, "structure_relaxed_by_dft": {"cubic_cell_side_angstrom": 13.51, "positions_angstrom": {"As": [[5.075, 5.722, 11.642], [7.868, 10.71, 4.137], [2.412, 7.0, 10.007], [12.929, 9.263, 4.329], [6.893, 8.027, 5.949], [5.625, 9.78, 6.894], [9.77, 10.347, 5.689], [2.984, 3.441, 10.098], [2.485, 11.226, 4.772], [1.402, 1.378, 8.108], [10.519, 8.585, 4.1], [3.811, 2.648, 6.601], [4.049, 6.279, 5.211], [13.41, 12.988, 8.817], [7.073, 10.247, 8.836], [1.847, 0.021, 1.973], [1.929, 11.632, 8.967], [8.986, 8.422, 7.098], [2.998, 7.351, 3.177], [9.504, 12.571, 3.593], [0.047, 7.427, 10.628], [5.409, 8.213, 11.781], [10.266, 11.961, 12.738], [2.51, 4.314, 5.294], [0.118, 1.511, 3.102], [4.153, 9.36, 4.129], [5.057, 6.955, 1.76], [4.36, 12.516, 3.811], [8.018, 2.228, 2.597], [1.635, 13.041, 12.178]], "Se": [[4.556, 10.756, 2.214], [12.744, 5.048, 2.002], [11.421, 2.359, 7.648], [5.949, 2.605, 1.405], [5.721, 12.122, 9.552], [13.072, 10.063, 6.624], [11.075, 3.55, 4.476], [2.143, 1.479, 0.047], [3.01, 12.251, 6.915], [10.32, 7.015, 13.175], [8.136, 13.503, 1.789], [9.433, 13.16, 9.38], [6.081, 8.099, 9.469], [3.11, 0.942, 9.736], [6.297, 11.951, 5.509], [3.952, 5.474, 0.264], [2.467, 7.977, 7.79], [7.661, 2.911, 8.476], [0.631, 11.952, 0.694], [9.242, 3.765, 1.141], [3.08, 8.75, 11.537], [10.234, 10.505, 1.184], [5.919, 5.553, 3.674], [10.268, 6.863, 5.743], [0.289, 7.101, 4.989], [9.046, 0.47, 5.504], [13.096, 0.155, 11.103], [10.093, 2.945, 10.999], [4.334, 4.312, 8.24], [2.833, 3.481, 3.068], [12.478, 6.791, 8.56], [0.795, 3.462, 9.207], [11.89, 1.297, 1.471], [12.792, 0.124, 4.918], [7.971, 11.393, 12.186], [5.861, 2.41, 5.183], [13.38, 8.351, 0.726], [13.502, 5.365, 11.905], [11.521, 10.272, 11.49], [7.416, 5.124, 11.819], [6.69, 1.386, 11.75]], "Si": [[11.063, 1.516, 5.519], [11.206, 3.338, 2.181], [7.509, 13.019, 10.666], [11.367, 9.038, 13.384], [7.814, 3.133, 10.763], [0.29, 7.958, 7.12], [9.648, 1.913, 9.009], [12.441, 6.336, 0.161], [5.073, 3.392, 3.321]]}}, "run_times": ["a learned potential's quench at 0.5 K/ps in LAMMPS, 4 melts to a run, 4 runs (400 atoms): 4,892 to 5,128 s each on 4 vCPUs (AMD EPYC, Intel Xeon).", "a learned potential's quench of 6 small cells in LAMMPS (79 atoms): 142 s on 4 vCPUs (AMD EPYC).", "r²SCAN-D3 relaxation, 6 runs (78 to 80 atoms): 109 to 578 s each on 16 vCPUs (AMD EPYC, Intel Xeon).", "r²SCAN-D3 single point, 6 runs (78 to 80 atoms): 7 to 24 s each on 16 vCPUs (AMD EPYC, Intel Xeon).", "HSE06 single point, 6 runs (78 to 80 atoms): 28 to 75 s each on 16 vCPUs (AMD EPYC)."]}